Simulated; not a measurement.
{"series": "Selective deposition: each precursor on a layer of SiMe₂Cl₂ [dichlorodimethylsilane] on amorphous SiO₂ with 4.1 OH per nm²", "what_changes": "the precursor", "about": "These values are gathered from the members' own records, and the series may have further members that aren't given here. A pair of members is compared in the methods that have both. The methods disagree on it if two put it in opposite orders, each by more than any stated margin, and it's otherwise too close to tell if one is within that margin. Signs are counted likewise. A percentage is null where the mean size is within the margin. Agreement between methods doesn't show that they're right.", "quantities": [{"quantity": "the whole precursor's adsorption energy on the full layer, in eV", "methods_and_checks": ["Plane-wave PAW DFT on slabs in the DFT code. Learned potentials proposed the structures, r²SCAN+rVV10 converged them, and any other method is a single point on those. Energies have no zero-point terms. Each member has the fastest of its searched reactions, by transition-state theory at 250 °C and 10 Pa, so the sort can change along the series. A product can fall back until its by-product leaves, or until a further step uses it up, which is assumed to take a second. An H atom that splits off an arriving molecule on a metal is assumed not to return. The layer is one packing in a small periodic cell, on an ideal slab, and a missing molecule repeats in every cell. A real layer has a range of gaps, and boundaries and dirt, and can spread aside to make room. A co-reactant can also change it, as by hydrolysing a silane's remaining ligands. So these numbers don't say whether a real film grows. No barrier in a layer has been checked against a measurement. Forty cases on layers were searched again, from another seed and with twice the effort. In r²SCAN+rVV10, 76 bound states moved by 0.06 eV on average (5% of the binding), and three were lower by 0.2 to 0.9 eV. 126 reactions' tops moved by 0.15 eV (13% of their mean distance from the gas's level): 12 were lower by 0.2 to 1.3 eV, and 14 higher by 0.2 to 1.0. So the fastest rate at 250 °C moved over a hundredfold on 17 of 75 faces. Both searches share their potentials and their rules for sites, and can miss the same path. These are calculated steps on ideal slabs, and no forecast of whether or where a film grows, even where the methods agree. A rule that we built on such steps called 22 of 50 published cases of selective deposition rightly (44%), where always saying “no selectivity” gets 25."], "members": [{"member": "Hf(NMe₂)₄ [tetrakis(dimethylamido)hafnium]", "r²SCAN+rVV10": -0.67, "rev-vdW-DF2": -0.61, "optB88-vdW": -0.93, "HSE06-D3(BJ)": -0.75, "ωB97M-V": -0.76}, {"member": "HfCl₄ [hafnium tetrachloride]", "r²SCAN+rVV10": -0.47, "rev-vdW-DF2": -0.37, "optB88-vdW": -0.6, "HSE06-D3(BJ)": -0.62, "ωB97M-V": -0.58}, {"member": "MoCl₅ [molybdenum pentachloride]", "r²SCAN+rVV10": -0.52, "rev-vdW-DF2": -0.46, "optB88-vdW": -0.69, "HSE06-D3(BJ)": -0.65}, {"member": "MoO₂Cl₂ [dichlorodioxomolybdenum]", "r²SCAN+rVV10": -0.44, "rev-vdW-DF2": -0.37, "optB88-vdW": -0.55, "HSE06-D3(BJ)": -0.57, "ωB97M-V": -0.47}, {"member": "Ru(EtCp)₂ [bis(ethylcyclopentadienyl)ruthenium]", "r²SCAN+rVV10": -0.62, "rev-vdW-DF2": -0.56, "optB88-vdW": -0.84, "HSE06-D3(BJ)": -0.68, "ωB97M-V": -0.73}], "agreement": {"margin": 0.1, "all methods": {"on_each_member's_sign": {"agree": 5, "disagree": 0}, "on_each_pair's_order": {"agree": 3, "disagree": 0, "too_close_to_tell": 7}}, "rev-vdW-DF2 against r²SCAN+rVV10": {"on_each_member's_sign": {"agree": 5, "disagree": 0}, "on_each_pair's_order": {"agree": 5, "disagree": 0, "too_close_to_tell": 5}, "mean_difference": 0.07, "mean_absolute_difference_as_percent_of_the_mean_size": 12.9, "mean_absolute_difference_in_changes_between_members_as_percent_of_their_mean_size": 14.8}, "optB88-vdW against r²SCAN+rVV10": {"on_each_member's_sign": {"agree": 5, "disagree": 0}, "on_each_pair's_order": {"agree": 5, "disagree": 0, "too_close_to_tell": 5}, "mean_difference": -0.178, "mean_absolute_difference_as_percent_of_the_mean_size": 32.7, "mean_absolute_difference_in_changes_between_members_as_percent_of_their_mean_size": 63.9}, "HSE06-D3(BJ) against r²SCAN+rVV10": {"on_each_member's_sign": {"agree": 5, "disagree": 0}, "on_each_pair's_order": {"agree": 3, "disagree": 0, "too_close_to_tell": 7}, "mean_difference": -0.11, "mean_absolute_difference_as_percent_of_the_mean_size": 20.2, "mean_absolute_difference_in_changes_between_members_as_percent_of_their_mean_size": 37.7}, "ωB97M-V against r²SCAN+rVV10": {"on_each_member's_sign": {"agree": 4, "disagree": 0}, "on_each_pair's_order": {"agree": 4, "disagree": 0, "too_close_to_tell": 2}, "mean_difference": -0.085, "mean_absolute_difference_as_percent_of_the_mean_size": 15.5, "mean_absolute_difference_in_changes_between_members_as_percent_of_their_mean_size": 31.0}}}, {"quantity": "the energy of the fastest reaction's top on the full layer, from the reactants, in eV", "methods_and_checks": ["Plane-wave PAW DFT on slabs in the DFT code. Learned potentials proposed the structures, r²SCAN+rVV10 converged them, and any other method is a single point on those. Energies have no zero-point terms. Each member has the fastest of its searched reactions, by transition-state theory at 250 °C and 10 Pa, so the sort can change along the series. A product can fall back until its by-product leaves, or until a further step uses it up, which is assumed to take a second. An H atom that splits off an arriving molecule on a metal is assumed not to return. The layer is one packing in a small periodic cell, on an ideal slab, and a missing molecule repeats in every cell. A real layer has a range of gaps, and boundaries and dirt, and can spread aside to make room. A co-reactant can also change it, as by hydrolysing a silane's remaining ligands. So these numbers don't say whether a real film grows. No barrier in a layer has been checked against a measurement. Forty cases on layers were searched again, from another seed and with twice the effort. In r²SCAN+rVV10, 76 bound states moved by 0.06 eV on average (5% of the binding), and three were lower by 0.2 to 0.9 eV. 126 reactions' tops moved by 0.15 eV (13% of their mean distance from the gas's level): 12 were lower by 0.2 to 1.3 eV, and 14 higher by 0.2 to 1.0. So the fastest rate at 250 °C moved over a hundredfold on 17 of 75 faces. Both searches share their potentials and their rules for sites, and can miss the same path. These are calculated steps on ideal slabs, and no forecast of whether or where a film grows, even where the methods agree. A rule that we built on such steps called 22 of 50 published cases of selective deposition rightly (44%), where always saying “no selectivity” gets 25."], "members": [{"member": "Hf(NMe₂)₄ [tetrakis(dimethylamido)hafnium]", "note": "O–H* + Hf(NMe₂)₄ → O–Hf(NMe₂)₃* + HNMe₂. Its top is a constrained structure, and no saddle.", "r²SCAN+rVV10": -0.55, "rev-vdW-DF2": -0.31, "optB88-vdW": -0.77, "HSE06-D3(BJ)": -0.47, "ωB97M-V": -0.68}, {"member": "HfCl₄ [hafnium tetrachloride]", "note": "O–H* + HfCl₄ → O–HfCl₃* + HCl.", "r²SCAN+rVV10": 0.22, "rev-vdW-DF2": 0.36, "optB88-vdW": 0.11, "HSE06-D3(BJ)": 0.18, "ωB97M-V": 0.16}, {"member": "MoCl₅ [molybdenum pentachloride]", "note": "O–H* + MoCl₅ → O–MoCl₄* + HCl.", "r²SCAN+rVV10": 0.74, "rev-vdW-DF2": 0.89, "optB88-vdW": 0.61, "HSE06-D3(BJ)": 0.66}, {"member": "MoO₂Cl₂ [dichlorodioxomolybdenum]", "note": "O–H* + MoO₂Cl₂ → O–MoO₂Cl* + HCl.", "r²SCAN+rVV10": 0.45, "rev-vdW-DF2": 0.57, "optB88-vdW": 0.38, "HSE06-D3(BJ)": 0.42, "ωB97M-V": 0.47}, {"member": "Ru(EtCp)₂ [bis(ethylcyclopentadienyl)ruthenium]", "note": "O–H* + Ru(EtCp)₂ → O–Ru(EtCp)* + EtCpH.", "r²SCAN+rVV10": 1.64, "rev-vdW-DF2": 1.69, "optB88-vdW": 1.25, "HSE06-D3(BJ)": 1.86, "ωB97M-V": 1.69}], "agreement": {"margin": 0.1, "all methods": {"on_each_member's_sign": {"agree": 5, "disagree": 0}, "on_each_pair's_order": {"agree": 10, "disagree": 0}}, "rev-vdW-DF2 against r²SCAN+rVV10": {"on_each_member's_sign": {"agree": 5, "disagree": 0}, "on_each_pair's_order": {"agree": 10, "disagree": 0}, "mean_difference": 0.14, "mean_absolute_difference_as_percent_of_the_mean_size": 19.4, "mean_absolute_difference_in_changes_between_members_as_percent_of_their_mean_size": 8.4}, "optB88-vdW against r²SCAN+rVV10": {"on_each_member's_sign": {"agree": 5, "disagree": 0}, "on_each_pair's_order": {"agree": 10, "disagree": 0}, "mean_difference": -0.184, "mean_absolute_difference_as_percent_of_the_mean_size": 25.6, "mean_absolute_difference_in_changes_between_members_as_percent_of_their_mean_size": 15.3}, "HSE06-D3(BJ) against r²SCAN+rVV10": {"on_each_member's_sign": {"agree": 5, "disagree": 0}, "on_each_pair's_order": {"agree": 10, "disagree": 0}, "mean_difference": 0.03, "mean_absolute_difference_as_percent_of_the_mean_size": 12.5, "mean_absolute_difference_in_changes_between_members_as_percent_of_their_mean_size": 14.7}, "ωB97M-V against r²SCAN+rVV10": {"on_each_member's_sign": {"agree": 4, "disagree": 0}, "on_each_pair's_order": {"agree": 6, "disagree": 0}, "mean_difference": -0.03, "mean_absolute_difference_as_percent_of_the_mean_size": 9.1, "mean_absolute_difference_in_changes_between_members_as_percent_of_their_mean_size": 9.1}}}, {"quantity": "the whole precursor's adsorption energy on the layer with one molecule missing, in eV", "methods_and_checks": ["Plane-wave PAW DFT on slabs in the DFT code. Learned potentials proposed the structures, r²SCAN+rVV10 converged them, and any other method is a single point on those. Energies have no zero-point terms. Each member has the fastest of its searched reactions, by transition-state theory at 250 °C and 10 Pa, so the sort can change along the series. A product can fall back until its by-product leaves, or until a further step uses it up, which is assumed to take a second. An H atom that splits off an arriving molecule on a metal is assumed not to return. The layer is one packing in a small periodic cell, on an ideal slab, and a missing molecule repeats in every cell. A real layer has a range of gaps, and boundaries and dirt, and can spread aside to make room. A co-reactant can also change it, as by hydrolysing a silane's remaining ligands. So these numbers don't say whether a real film grows. No barrier in a layer has been checked against a measurement. Forty cases on layers were searched again, from another seed and with twice the effort. In r²SCAN+rVV10, 76 bound states moved by 0.06 eV on average (5% of the binding), and three were lower by 0.2 to 0.9 eV. 126 reactions' tops moved by 0.15 eV (13% of their mean distance from the gas's level): 12 were lower by 0.2 to 1.3 eV, and 14 higher by 0.2 to 1.0. So the fastest rate at 250 °C moved over a hundredfold on 17 of 75 faces. Both searches share their potentials and their rules for sites, and can miss the same path. These are calculated steps on ideal slabs, and no forecast of whether or where a film grows, even where the methods agree. A rule that we built on such steps called 22 of 50 published cases of selective deposition rightly (44%), where always saying “no selectivity” gets 25."], "members": [{"member": "Hf(NMe₂)₄ [tetrakis(dimethylamido)hafnium]", "r²SCAN+rVV10": -0.81, "rev-vdW-DF2": -0.71, "optB88-vdW": -1.09, "HSE06-D3(BJ)": -0.91, "ωB97M-V": -0.91}, {"member": "HfCl₄ [hafnium tetrachloride]", "r²SCAN+rVV10": -0.91, "rev-vdW-DF2": -0.68, "optB88-vdW": -0.96, "HSE06-D3(BJ)": -1.03, "ωB97M-V": -1.01}, {"member": "MoCl₅ [molybdenum pentachloride]", "r²SCAN+rVV10": -0.67, "rev-vdW-DF2": -0.58, "optB88-vdW": -0.86, "HSE06-D3(BJ)": -0.85}, {"member": "MoO₂Cl₂ [dichlorodioxomolybdenum]", "r²SCAN+rVV10": -0.71, "rev-vdW-DF2": -0.51, "optB88-vdW": -0.76, "HSE06-D3(BJ)": -0.81, "ωB97M-V": -0.72}, {"member": "Ru(EtCp)₂ [bis(ethylcyclopentadienyl)ruthenium]", "r²SCAN+rVV10": -0.84, "rev-vdW-DF2": -0.75, "optB88-vdW": -1.15, "HSE06-D3(BJ)": -0.94, "ωB97M-V": -0.99}], "agreement": {"margin": 0.1, "all methods": {"on_each_member's_sign": {"agree": 5, "disagree": 0}, "on_each_pair's_order": {"agree": 2, "disagree": 1, "too_close_to_tell": 7}}, "rev-vdW-DF2 against r²SCAN+rVV10": {"on_each_member's_sign": {"agree": 5, "disagree": 0}, "on_each_pair's_order": {"agree": 4, "disagree": 0, "too_close_to_tell": 6}, "mean_difference": 0.142, "mean_absolute_difference_as_percent_of_the_mean_size": 18.0, "mean_absolute_difference_in_changes_between_members_as_percent_of_their_mean_size": 63.9}, "optB88-vdW against r²SCAN+rVV10": {"on_each_member's_sign": {"agree": 5, "disagree": 0}, "on_each_pair's_order": {"agree": 4, "disagree": 0, "too_close_to_tell": 6}, "mean_difference": -0.176, "mean_absolute_difference_as_percent_of_the_mean_size": 22.3, "mean_absolute_difference_in_changes_between_members_as_percent_of_their_mean_size": 123.0}, "HSE06-D3(BJ) against r²SCAN+rVV10": {"on_each_member's_sign": {"agree": 5, "disagree": 0}, "on_each_pair's_order": {"agree": 3, "disagree": 0, "too_close_to_tell": 7}, "mean_difference": -0.12, "mean_absolute_difference_as_percent_of_the_mean_size": 15.2, "mean_absolute_difference_in_changes_between_members_as_percent_of_their_mean_size": 29.5}, "ωB97M-V against r²SCAN+rVV10": {"on_each_member's_sign": {"agree": 4, "disagree": 0}, "on_each_pair's_order": {"agree": 2, "disagree": 0, "too_close_to_tell": 4}, "mean_difference": -0.09, "mean_absolute_difference_as_percent_of_the_mean_size": 11.0, "mean_absolute_difference_in_changes_between_members_as_percent_of_their_mean_size": 66.7}}}, {"quantity": "the energy of the fastest reaction's top on the layer with one molecule missing, from the reactants, in eV", "methods_and_checks": ["Plane-wave PAW DFT on slabs in the DFT code. Learned potentials proposed the structures, r²SCAN+rVV10 converged them, and any other method is a single point on those. Energies have no zero-point terms. Each member has the fastest of its searched reactions, by transition-state theory at 250 °C and 10 Pa, so the sort can change along the series. A product can fall back until its by-product leaves, or until a further step uses it up, which is assumed to take a second. An H atom that splits off an arriving molecule on a metal is assumed not to return. The layer is one packing in a small periodic cell, on an ideal slab, and a missing molecule repeats in every cell. A real layer has a range of gaps, and boundaries and dirt, and can spread aside to make room. A co-reactant can also change it, as by hydrolysing a silane's remaining ligands. So these numbers don't say whether a real film grows. No barrier in a layer has been checked against a measurement. Forty cases on layers were searched again, from another seed and with twice the effort. In r²SCAN+rVV10, 76 bound states moved by 0.06 eV on average (5% of the binding), and three were lower by 0.2 to 0.9 eV. 126 reactions' tops moved by 0.15 eV (13% of their mean distance from the gas's level): 12 were lower by 0.2 to 1.3 eV, and 14 higher by 0.2 to 1.0. So the fastest rate at 250 °C moved over a hundredfold on 17 of 75 faces. Both searches share their potentials and their rules for sites, and can miss the same path. These are calculated steps on ideal slabs, and no forecast of whether or where a film grows, even where the methods agree. A rule that we built on such steps called 22 of 50 published cases of selective deposition rightly (44%), where always saying “no selectivity” gets 25."], "members": [{"member": "Hf(NMe₂)₄ [tetrakis(dimethylamido)hafnium]", "note": "O–H* + Hf(NMe₂)₄ → O–Hf(NMe₂)₃* + HNMe₂. Its top is a constrained structure, and no saddle.", "r²SCAN+rVV10": -0.75, "rev-vdW-DF2": -0.51, "optB88-vdW": -0.99, "HSE06-D3(BJ)": -0.67, "ωB97M-V": -0.82}, {"member": "HfCl₄ [hafnium tetrachloride]", "note": "O–H* + HfCl₄ → O–HfCl₃* + HCl.", "r²SCAN+rVV10": -0.19, "rev-vdW-DF2": -0.02, "optB88-vdW": -0.3, "HSE06-D3(BJ)": -0.26, "ωB97M-V": -0.22}, {"member": "MoCl₅ [molybdenum pentachloride]", "note": "O–H* + MoCl₅ → O–MoCl₄* + HCl.", "r²SCAN+rVV10": 0.25, "rev-vdW-DF2": 0.37, "optB88-vdW": 0.08, "HSE06-D3(BJ)": 0.16}, {"member": "MoO₂Cl₂ [dichlorodioxomolybdenum]", "note": "O–H* + MoO₂Cl₂ → O–MoO₂Cl* + HCl.", "r²SCAN+rVV10": 0.22, "rev-vdW-DF2": 0.37, "optB88-vdW": 0.14, "HSE06-D3(BJ)": 0.15, "ωB97M-V": 0.29}, {"member": "Ru(EtCp)₂ [bis(ethylcyclopentadienyl)ruthenium]", "note": "O–H* + Ru(EtCp)₂ → O–Ru(EtCp)* + EtCpH.", "r²SCAN+rVV10": 1.63, "rev-vdW-DF2": 1.66, "optB88-vdW": 1.23, "HSE06-D3(BJ)": 1.81, "ωB97M-V": 1.76}], "agreement": {"margin": 0.1, "all methods": {"on_each_member's_sign": {"agree": 3, "disagree": 0, "too_close_to_tell": 2}, "on_each_pair's_order": {"agree": 9, "disagree": 0, "too_close_to_tell": 1}}, "rev-vdW-DF2 against r²SCAN+rVV10": {"on_each_member's_sign": {"agree": 4, "disagree": 0, "too_close_to_tell": 1}, "on_each_pair's_order": {"agree": 9, "disagree": 0, "too_close_to_tell": 1}, "mean_difference": 0.142, "mean_absolute_difference_as_percent_of_the_mean_size": 23.4, "mean_absolute_difference_in_changes_between_members_as_percent_of_their_mean_size": 9.0}, "optB88-vdW against r²SCAN+rVV10": {"on_each_member's_sign": {"agree": 4, "disagree": 0, "too_close_to_tell": 1}, "on_each_pair's_order": {"agree": 9, "disagree": 0, "too_close_to_tell": 1}, "mean_difference": -0.2, "mean_absolute_difference_as_percent_of_the_mean_size": 32.9, "mean_absolute_difference_in_changes_between_members_as_percent_of_their_mean_size": 14.8}, "HSE06-D3(BJ) against r²SCAN+rVV10": {"on_each_member's_sign": {"agree": 5, "disagree": 0}, "on_each_pair's_order": {"agree": 9, "disagree": 0, "too_close_to_tell": 1}, "mean_difference": 0.006, "mean_absolute_difference_as_percent_of_the_mean_size": 16.1, "mean_absolute_difference_in_changes_between_members_as_percent_of_their_mean_size": 13.3}, "ωB97M-V against r²SCAN+rVV10": {"on_each_member's_sign": {"agree": 4, "disagree": 0}, "on_each_pair's_order": {"agree": 6, "disagree": 0}, "mean_difference": 0.025, "mean_absolute_difference_as_percent_of_the_mean_size": 10.8, "mean_absolute_difference_in_changes_between_members_as_percent_of_their_mean_size": 9.3}}}]}